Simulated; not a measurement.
{"material": "C222₁ BaNb₂O₆(010) on Fd-3m Bi₂Sn₂O₇(110)", "family": "junctions of semiconductors and insulators", "design": {"substrate": "Bi2Sn2O7", "film": "BaNb2O6", "fit": 1}, "method": "One abrupt interface between two stoichiometric slabs in vacuum, at 0 K, with the film strained to the substrate. Indices are on the axes of each space group's standard setting. Each crystal was relaxed beforehand in r²SCAN+rVV10 in VASP. The learned potential PET-MAD ranked its faces and endings, and with D3 chose the arrangement, and but for magnetic metals and some other magnets set the film's thinning and inner displacements and each slab's far face, which DFT holds as they are. r²SCAN+rVV10 in our DFT code (PAW, 480 eV, dipole correction) relaxed up to 6 Å on each side of the interface, and the same atoms of each slab alone, for up to three pairs of endings. The values are those of the pair with the highest work of separation less the cost of its two cuts, which is the potential's less what the bare slabs gain in DFT. Band edges are those of the unstrained bulk crystals in HSE06, plus any spin–orbit shift, lined up by the atoms' potentials in each slab's middle, and followed to the interface along any field there. The spin–orbit shifts of Bi₂Sn₂O₇ are HSE06's own, on that build. They're how far the whole zone's edges move, against the mean potential, when the coupling is turned on. The spin–orbit shifts of BaNb₂O₆ are from r²SCAN in VASP.", "check_against_measurements": {"summary": "The valence offsets were compared with published measurements on 103 pairs, whatever face was measured, and the conduction offsets on 40, many of them derived from measured gaps. They were 0.91 and 0.93 eV off (root mean square). Half of the valence offsets were within 0.38 eV, but 19 missed by over 1 eV, and the worst by 3.9 eV. Sorted afterwards, those with a face that is said to be made neutral by a partly filled plane, or with a warning of a field, did no better than predicting no change, and those with a gap of over 6 eV were about 1.2 eV off. The work and the dipole are unchecked. About a fifth of the library was added after this comparison: most of its magnets, ordered alloys and semimetals, every crystal of over 24 atoms, and those with Pr, Nd or a noble gas.", "properties": {"valence offset": {"bar": "missed, with a mean error in a change of 0.92 eV, against a bar of 0.35 and 1.76 for predicting no change", "least_change_taken_as_resolved": "0.95 eV"}, "conduction offset": {"bar": "missed, with a mean error in a change of 0.70 eV, against a bar of 0.35 and 1.42 for predicting no change", "least_change_taken_as_resolved": "0.95 eV"}}}, "known_limit": "Our DFT code often warns that a k-mesh, which is shifted off Γ, lacks the crystal's symmetry. For 107 bulk crystals with that warning, the HSE06 gaps were within 0.1 eV of VASP's. Its effect on the slabs is untested.", "warnings": ["Only those faces of BaNb₂O₆ that have small cells were tried, so it may have one of lower energy.", "Nothing tests how far the two crystals would react in time, or whether this interface could be grown. Other faces, endings or oxygen contents can give very different values."], "caution": "Some of these results are doubtful; see the notes after them.", "substrate": {"formula": "Bi2Sn2O7", "space_group": "Fd-3m", "lattice_lengths_A": [10.61, 10.61, 10.61], "face": "(110)", "cells_in_the_ending": 1, "outer_planes_before_relaxing": "O₂, BiSn at 0.3 Å, O₂ at 0.7 Å, Bi₂Sn₂O₆ at 2.2 Å (the cut goes through a plane of O₄, and leaves it partly filled, with O₂)", "on_the_relaxed_bare_face": "each element's outermost atom lies at a depth of 0.0 Å for O, 0.4 Å for Bi and 0.6 Å for Sn", "hse06_gap_eV": 3.37, "r2scan_rvv10_gap_without_spin_orbit_coupling_eV": 3.09, "spin_orbit_coupling_included": true, "bare_ionisation_energy_eV": 7.21, "bare_electron_affinity_eV": 3.84}, "film": {"formula": "BaNb2O6", "space_group": "C222_1", "lattice_lengths_A": [7.748, 12.237, 10.291], "face": "(010)", "cells_in_the_ending": 1, "outer_planes_before_relaxing": "O₂, BaO₂ at 0.9 Å, BaNb₄O₂ at 1.6 Å, O₂ at 2.0 Å (the cut goes through a plane of O₄, and leaves it partly filled, with O₂)", "on_the_relaxed_bare_face": "each element's outermost atom lies at a depth of 0.0 Å for O, 1.2 Å for Ba and 1.4 Å for Nb", "note": "The lattice lengths are the unstrained crystal's, and the bare levels the strained film's.", "hse06_gap_eV": 4.34, "r2scan_rvv10_gap_without_spin_orbit_coupling_eV": 3.36, "spin_orbit_coupling_included": true, "bare_ionisation_energy_eV": 7.96, "bare_electron_affinity_eV": 3.62}, "fit": "1 cell of BaNb₂O₆(010) on 1 of Bi₂Sn₂O₇(110), with [100] along [1-10], in 79.6 Å² and 218 atoms; the film is strained by +3.1% and −3.2% in the plane and −0.5% along its normal", "values": {"valence_offset_eV": -1.01, "conduction_offset_eV": -0.05, "work_of_separation_J_per_m2": 1.09, "shortest_distance_across_A": 2.02, "interface_dipole_eV": -0.27, "alignment": "between types I and II, as the two conduction edges are nearly level"}, "standard_errors": {}, "definitions": {"valence_offset_eV": "The film's valence edge less the substrate's.", "conduction_offset_eV": "The film's conduction edge less the substrate's.", "work_of_separation_J_per_m2": "The energy to part the interface into two relaxed slabs, with the film still strained.", "shortest_distance_across_A": "The shortest distance between an atom of the substrate and one of the film.", "interface_dipole_eV": "How far joining raises the film's levels against the substrate's, from where a common vacuum level puts them."}, "search": ["the learned potential PET-MAD, with D3's dispersion, relaxed 32 placings, and has a work of separation of 1.00 J/m² for this one", "Bi₂Sn₂O₇ ends, before relaxing and in one cell of its face, in O₂, BiSn at 0.3 Å, O₂ at 0.7 Å, Bi₂Sn₂O₆ at 2.2 Å (the cut goes through a plane of O₄, and leaves it partly filled, with O₂)", "BaNb₂O₆ ends, before relaxing and in one cell of its face, in O₂, BaO₂ at 0.9 Å, BaNb₄O₂ at 1.6 Å, O₂ at 2.0 Å (the cut goes through a plane of O₄, and leaves it partly filled, with O₂)", "BaNb₂O₆ is chiral, and the search may have laid it in either hand"], "other_endings": [], "bonding": "shortest distance across 2.02 Å (Nb–O, the film's atom first); contacts within 1.17 times their covalent radii and 0.7 Å of both atoms' shortest: Nb–O 3.8 per nm² at 2.02–2.21 Å, O–Sn 2.5 per nm² at 2.13–2.15 Å, O–Bi 1.3 per nm² at 2.21 Å, Ba–O 1.3 per nm² at 2.91 Å", "structure": {"cell_A": [[7.503, 0.0, 0.0], [0.0, 10.61, 0.0], [0.0, 0.0, 51.2]], "symbols": "O O Bi Sn O O Bi Bi Sn Sn O O O O O O O O O O Bi Bi Sn Sn O O O O Bi Bi Sn Sn O O O O O O O O O O Bi Bi Sn Sn O O O O Bi Bi Sn Sn O O O O O O O O O O Bi Bi Sn Sn O O O O Bi Bi Sn Sn O O O O O O O O O O Bi Bi Sn Sn O O O O Bi Bi Sn Sn O O O O O O O O Bi Sn O O O O Ba O O O O Ba Nb Nb Nb Nb O O O O O O O O O O O O Nb Nb Nb Nb Ba O O O O Ba O O O O Ba O O O O Ba Nb Nb Nb Nb O O O O O O O O O O O O Nb Nb Nb Nb Ba O O O O Ba O O O O Ba O O O O Ba Nb Nb Nb Nb O O O O O O O O O O O O Nb Nb Nb Nb Ba O O O O Ba O O", "substrate_atoms": 110, "positions_from_the_learned_potential_A": [[5.67, 8.4, 6.64], [1.16, 7.92, 6.57], [3.98, 9.72, 6.96], [7.35, 9.35, 7.13], [1.33, 0.12, 7.32], [5.92, 0.25, 7.39], [1.62, 6.99, 8.4], [5.4, 6.33, 9.07], [1.73, 1.24, 8.93], [5.66, 1.37, 9.04], [3.43, 8.52, 8.63], [7.38, 5.56, 8.99], [7.47, 2.26, 8.95], [3.71, 0.93, 8.52], [0.13, 8.5, 8.96], [4.08, 4.67, 8.85], [1.6, 10.59, 10.5], [2.17, 2.69, 10.33], [5.25, 2.57, 10.57], [5.96, 10.57, 10.43], [0.25, 4.08, 10.66], [3.64, 9.12, 10.86], [7.49, 9.26, 10.84], [3.76, 3.96, 10.73], [5.96, 7.95, 11.15], [5.23, 5.38, 11.11], [2.2, 5.23, 11.18], [1.6, 8.02, 11.19], [5.63, 1.33, 12.67], [1.88, 1.33, 12.67], [5.63, 6.63, 12.67], [1.88, 6.63, 12.67], [0.0, 2.65, 12.67], [3.75, 0.0, 12.67], [3.75, 7.49, 12.67], [0.0, 5.77, 12.67], [3.75, 3.12, 12.67], [0.0, 10.15, 12.67], [5.3, 5.31, 14.22], [5.95, 7.96, 14.22], [1.55, 7.96, 14.22], [2.2, 5.31, 14.22], [3.75, 9.28, 14.55], [0.0, 3.98, 14.55], [3.75, 3.98, 14.55], [0.0, 9.28, 14.55], [2.2, 2.65, 14.88], [1.55, 0.0, 14.88], [5.95, 0.0, 14.88], [5.3, 2.65, 14.88], [1.88, 6.63, 16.42], [5.63, 6.63, 16.42], [1.88, 1.33, 16.42], [5.63, 1.33, 16.42], [3.75, 7.96, 16.42], [0.0, 5.31, 16.42], [0.0, 2.19, 16.42], [3.75, 0.46, 16.42], [0.0, 8.42, 16.42], [3.75, 4.84, 16.42], [1.55, 0.0, 17.97], [2.2, 2.65, 17.97], [5.3, 2.65, 17.97], [5.95, 0.0, 17.97], [0.0, 3.98, 18.3], [3.75, 9.28, 18.3], [0.0, 9.28, 18.3], [3.75, 3.98, 18.3], [5.95, 7.96, 18.63], [5.3, 5.31, 18.63], [2.2, 5.31, 18.63], [1.55, 7.96, 18.63], [5.8, 1.17, 20.17], [2.07, 1.61, 20.15], [5.64, 6.61, 20.16], [1.84, 6.58, 20.17], [0.08, 2.64, 20.18], [3.83, 10.59, 20.14], [3.74, 7.45, 20.21], [7.49, 5.75, 20.15], [3.67, 3.23, 20.24], [7.35, 10.14, 20.17], [5.31, 5.3, 21.74], [5.98, 7.94, 21.71], [1.51, 8.07, 21.55], [2.23, 5.36, 21.77], [3.48, 9.09, 21.87], [7.34, 4.01, 22.27], [3.73, 4.06, 22.21], [7.45, 9.34, 22.04], [2.28, 2.6, 22.37], [1.61, 10.5, 22.43], [6.08, 0.22, 22.45], [5.34, 2.88, 22.71], [2.01, 6.27, 24.22], [5.8, 6.86, 23.83], [1.82, 1.29, 23.82], [5.72, 1.45, 24.09], [3.78, 8.18, 23.94], [7.47, 5.36, 24.02], [0.11, 2.29, 24.02], [3.74, 0.8, 24.24], [7.33, 8.5, 23.88], [3.54, 4.68, 24.16], [1.52, 0.09, 25.46], [6.02, 10.59, 25.49], [3.57, 9.53, 25.59], [7.49, 9.23, 25.79], [6.07, 7.63, 26.0], [1.68, 8.08, 25.85], [6.07, 1.1, 44.63], [1.77, 7.32, 44.62], [0.16, 9.52, 43.4], [5.51, 4.08, 43.34], [2.31, 4.34, 43.33], [3.78, 1.83, 43.24], [4.04, 6.59, 43.23], [3.91, 9.52, 42.65], [5.67, 5.8, 42.63], [2.15, 2.61, 42.63], [5.84, 2.08, 43.18], [1.98, 6.34, 43.18], [0.03, 5.98, 43.02], [0.29, 2.45, 43.01], [6.04, 7.97, 41.96], [1.79, 0.46, 41.97], [6.04, 0.41, 42.06], [1.78, 8.01, 42.06], [5.56, 5.59, 40.81], [2.26, 2.83, 40.82], [5.58, 2.69, 40.89], [2.25, 5.73, 40.88], [3.93, 0.32, 40.32], [3.9, 8.09, 40.32], [5.86, 7.82, 40.05], [1.97, 0.61, 40.05], [5.76, 0.99, 40.15], [2.06, 7.43, 40.16], [0.16, 4.21, 39.75], [0.16, 7.16, 39.8], [0.16, 1.25, 39.8], [6.11, 9.52, 39.35], [1.72, 9.51, 39.35], [3.91, 4.21, 39.23], [2.51, 1.57, 38.38], [5.31, 6.86, 38.37], [5.33, 1.56, 38.37], [2.5, 6.86, 38.37], [3.91, 9.52, 37.46], [1.74, 4.21, 37.38], [6.09, 4.21, 37.38], [0.17, 1.9, 36.96], [0.15, 6.52, 36.95], [0.16, 9.52, 36.77], [2.03, 6.05, 36.65], [5.8, 2.38, 36.65], [2.01, 2.37, 36.66], [5.81, 6.05, 36.67], [3.9, 5.59, 36.41], [3.92, 2.83, 36.42], [2.3, 7.97, 35.91], [5.53, 0.45, 35.91], [2.32, 0.46, 35.92], [5.51, 7.97, 35.91], [1.75, 5.76, 34.74], [6.08, 2.67, 34.74], [1.78, 2.68, 34.74], [6.05, 5.75, 34.74], [0.17, 0.29, 34.24], [0.15, 8.14, 34.24], [2.05, 7.68, 33.98], [5.78, 0.74, 33.98], [2.05, 0.75, 33.98], [5.78, 7.67, 33.99], [3.91, 4.21, 33.87], [3.9, 7.22, 33.7], [3.93, 1.21, 33.71], [2.34, 9.52, 33.26], [5.49, 9.52, 33.26], [0.16, 4.21, 33.16], [6.26, 1.57, 32.29], [1.56, 6.86, 32.28], [1.58, 1.56, 32.28], [6.25, 6.86, 32.28], [0.17, 9.4, 31.28], [5.5, 4.19, 31.24], [2.35, 4.19, 31.41], [3.94, 1.91, 30.88], [3.96, 6.46, 30.99], [3.93, 9.48, 30.91], [5.82, 5.93, 30.61], [2.14, 2.48, 30.63], [5.86, 2.17, 30.48], [2.14, 6.14, 30.58], [0.18, 5.6, 30.34], [0.18, 2.78, 30.3], [5.9, 8.04, 29.87], [1.88, 0.4, 29.94], [5.97, 0.45, 29.71], [1.95, 7.86, 29.78], [5.48, 5.78, 28.61], [2.34, 2.62, 28.68], [5.54, 2.67, 28.56], [2.44, 5.58, 28.75], [3.84, 0.59, 27.58], [3.89, 7.89, 27.69], [5.76, 7.68, 28.0], [1.94, 0.62, 28.1], [5.82, 1.01, 27.48], [1.97, 7.25, 27.7], [0.21, 4.19, 27.87], [0.15, 7.03, 27.92], [0.25, 1.35, 27.53], [6.4, 9.58, 27.64], [1.66, 9.44, 27.83], [3.95, 4.13, 26.98], [5.55, 2.3, 26.04], [2.07, 5.74, 26.36]], "relaxed_positions_A": [[5.67, 8.4, 6.64], [1.16, 7.92, 6.57], [3.98, 9.72, 6.96], [7.35, 9.35, 7.13], [1.33, 0.12, 7.32], [5.92, 0.25, 7.39], [1.62, 6.99, 8.4], [5.4, 6.33, 9.07], [1.73, 1.24, 8.93], [5.66, 1.37, 9.04], [3.43, 8.52, 8.63], [7.38, 5.56, 8.99], [7.47, 2.26, 8.95], [3.71, 0.93, 8.52], [0.13, 8.5, 8.96], [4.08, 4.67, 8.85], [1.6, 10.59, 10.5], [2.17, 2.69, 10.33], [5.25, 2.57, 10.57], [5.96, 10.57, 10.43], [0.25, 4.08, 10.66], [3.64, 9.12, 10.86], [7.49, 9.26, 10.84], [3.76, 3.96, 10.73], [5.96, 7.95, 11.15], [5.23, 5.38, 11.11], [2.2, 5.23, 11.18], [1.6, 8.02, 11.19], [5.63, 1.33, 12.67], [1.88, 1.33, 12.67], [5.63, 6.63, 12.67], [1.88, 6.63, 12.67], [0.0, 2.65, 12.67], [3.75, 0.0, 12.67], [3.75, 7.49, 12.67], [0.0, 5.77, 12.67], [3.75, 3.12, 12.67], [0.0, 10.15, 12.67], [5.3, 5.31, 14.22], [5.95, 7.96, 14.22], [1.55, 7.96, 14.22], [2.2, 5.31, 14.22], [3.75, 9.28, 14.55], [0.0, 3.98, 14.55], [3.75, 3.98, 14.55], [0.0, 9.28, 14.55], [2.2, 2.65, 14.88], [1.55, 0.0, 14.88], [5.95, 0.0, 14.88], [5.3, 2.65, 14.88], [1.88, 6.63, 16.42], [5.63, 6.63, 16.42], [1.88, 1.33, 16.42], [5.63, 1.33, 16.42], [3.75, 7.96, 16.42], [0.0, 5.31, 16.42], [0.0, 2.19, 16.42], [3.75, 0.46, 16.42], [0.0, 8.42, 16.42], [3.75, 4.84, 16.42], [1.55, 0.0, 17.97], [2.2, 2.65, 17.97], [5.3, 2.65, 17.97], [5.95, 0.0, 17.97], [0.0, 3.98, 18.3], [3.75, 9.28, 18.3], [0.0, 9.28, 18.3], [3.75, 3.98, 18.3], [5.95, 7.96, 18.63], [5.3, 5.31, 18.63], [2.2, 5.31, 18.63], [1.55, 7.96, 18.63], [5.8, 1.17, 20.18], [2.07, 1.6, 20.15], [5.64, 6.61, 20.16], [1.84, 6.58, 20.17], [0.08, 2.65, 20.19], [3.83, 10.6, 20.15], [3.74, 7.44, 20.2], [7.49, 5.76, 20.14], [3.68, 3.22, 20.23], [7.34, 10.14, 20.17], [5.3, 5.3, 21.72], [5.99, 7.94, 21.71], [1.5, 8.08, 21.54], [2.23, 5.35, 21.75], [3.48, 9.08, 21.88], [7.33, 4.02, 22.26], [3.73, 4.06, 22.2], [7.44, 9.34, 22.04], [2.3, 2.58, 22.35], [1.6, 10.49, 22.42], [6.09, 0.23, 22.45], [5.35, 2.88, 22.7], [2.0, 6.25, 24.21], [5.8, 6.87, 23.84], [1.83, 1.29, 23.8], [5.73, 1.46, 24.08], [3.78, 8.18, 23.95], [7.46, 5.36, 24.03], [0.12, 2.29, 23.99], [3.75, 0.82, 24.24], [7.31, 8.52, 23.89], [3.5, 4.64, 24.16], [1.51, 0.08, 25.43], [6.02, 10.61, 25.5], [3.56, 9.54, 25.59], [7.49, 9.23, 25.79], [6.06, 7.63, 26.0], [1.67, 8.09, 25.86], [6.08, 1.09, 44.64], [1.78, 7.31, 44.64], [0.17, 9.51, 43.42], [5.53, 4.07, 43.35], [2.32, 4.33, 43.35], [3.8, 1.82, 43.25], [4.05, 6.58, 43.25], [3.92, 9.51, 42.66], [5.68, 5.79, 42.65], [2.17, 2.6, 42.65], [5.85, 2.07, 43.2], [2.0, 6.33, 43.2], [0.04, 5.97, 43.03], [0.3, 2.44, 43.02], [6.05, 7.96, 41.98], [1.8, 0.44, 41.98], [6.05, 0.4, 42.08], [1.79, 8.0, 42.08], [5.58, 5.58, 40.83], [2.28, 2.82, 40.83], [5.59, 2.68, 40.9], [2.26, 5.72, 40.89], [3.94, 0.31, 40.34], [3.91, 8.08, 40.34], [5.87, 7.81, 40.07], [1.98, 0.6, 40.06], [5.77, 0.98, 40.17], [2.08, 7.42, 40.17], [0.17, 4.2, 39.77], [0.17, 7.15, 39.81], [0.17, 1.24, 39.81], [6.12, 9.51, 39.37], [1.73, 9.5, 39.36], [3.93, 4.2, 39.24], [2.52, 1.56, 38.39], [5.33, 6.85, 38.39], [5.34, 1.55, 38.39], [2.51, 6.85, 38.38], [3.93, 9.51, 37.48], [1.75, 4.2, 37.4], [6.1, 4.2, 37.4], [0.18, 1.89, 36.98], [0.16, 6.51, 36.97], [0.17, 9.51, 36.78], [2.04, 6.04, 36.67], [5.81, 2.37, 36.66], [2.02, 2.36, 36.68], [5.82, 6.04, 36.68], [3.91, 5.58, 36.42], [3.94, 2.82, 36.43], [2.31, 7.96, 35.93], [5.54, 0.44, 35.93], [2.33, 0.45, 35.93], [5.52, 7.96, 35.93], [1.76, 5.75, 34.75], [6.09, 2.66, 34.75], [1.79, 2.66, 34.75], [6.06, 5.74, 34.75], [0.19, 0.28, 34.26], [0.16, 8.13, 34.25], [2.07, 7.67, 34.0], [5.79, 0.72, 33.99], [2.06, 0.74, 34.0], [5.79, 7.66, 34.0], [3.92, 4.2, 33.89], [3.91, 7.21, 33.71], [3.94, 1.2, 33.72], [2.35, 9.51, 33.28], [5.5, 9.51, 33.27], [0.17, 4.2, 33.18], [6.28, 1.56, 32.3], [1.57, 6.85, 32.3], [1.59, 1.55, 32.3], [6.26, 6.85, 32.3], [0.17, 9.4, 31.29], [5.52, 4.18, 31.26], [2.36, 4.18, 31.41], [3.96, 1.9, 30.89], [3.96, 6.45, 30.99], [3.93, 9.47, 30.89], [5.81, 5.92, 30.63], [2.15, 2.46, 30.65], [5.87, 2.14, 30.48], [2.12, 6.13, 30.59], [0.19, 5.59, 30.34], [0.2, 2.77, 30.3], [5.91, 8.03, 29.86], [1.87, 0.4, 29.94], [5.99, 0.43, 29.73], [1.94, 7.85, 29.79], [5.5, 5.76, 28.62], [2.37, 2.62, 28.69], [5.57, 2.66, 28.56], [2.44, 5.57, 28.75], [3.88, 0.59, 27.58], [3.91, 7.87, 27.68], [5.79, 7.65, 28.0], [1.95, 0.63, 28.1], [5.83, 0.99, 27.46], [2.0, 7.26, 27.7], [0.23, 4.18, 27.88], [0.17, 7.03, 27.92], [0.27, 1.35, 27.53], [6.45, 9.58, 27.63], [1.71, 9.44, 27.83], [3.97, 4.14, 26.99], [5.57, 2.31, 26.03], [2.08, 5.74, 26.36]], "largest_force_eV_per_A": 0.024}, "notes_on_the_results": {"warnings": ["Bi₂Sn₂O₇'s bare levels, and so the dipole, are those of its partly filled plane, and may be far from a real surface's. So may the line-up, where the crystals hardly bond.", "The slab of BaNb₂O₆ carries a field, by which its levels are put 0.21 eV lower at the interface than in its middle. The values are less sure for that.", "BaNb₂O₆'s bare levels, and so the dipole, are those of its partly filled plane, and may be far from a real surface's. So may the line-up, where the crystals hardly bond.", "The comparison with measurements had no search of the whole zone, and took every spin–orbit shift from r²SCAN, so it doesn't test how the edges of Bi₂Sn₂O₇ are found here."]}, "run_times": ["structure search with the learned potential PET-MAD and D3 (218 atoms): 1,357 s on 16 vCPUs (AMD EPYC).", "r²SCAN+rVV10 potentials and edges of a bulk crystal in our DFT code, 2 runs (22 to 36 atoms): 14 to 18 s each on 16 vCPUs (AMD EPYC).", "HSE06 band edges of a bulk crystal in our DFT code, 2 runs (22 to 36 atoms): 12 to 18 s each on 60 vCPUs (AMD EPYC).", "r²SCAN+rVV10 relaxation of a slab in our DFT code, 3 runs (108 to 218 atoms): 71 to 904 s each on 16 vCPUs (AMD EPYC, Intel Xeon).", "r²SCAN+rVV10 single point of a slab in our DFT code, 3 runs (108 to 218 atoms): 56 to 322 s each on 16 vCPUs (AMD EPYC).", "HSE06 band edges of Bi₂Sn₂O₇, at listed points and over the zone, in our DFT code (22 atoms): 24 s on 16 vCPUs (AMD EPYC).", "HSE06 band edges of Bi₂Sn₂O₇ over the zone, without and with spin–orbit coupling, each started from r²SCAN, in our DFT code (22 atoms): 488 s on 16 vCPUs (Intel Xeon).", "HSE06 band edges of BaNb₂O₆, at listed points and over the zone, in our DFT code (36 atoms): 31 s on 16 vCPUs (AMD EPYC)."]}